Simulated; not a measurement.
{"material": "amorphous Al₄₁Si₃₅La₂₄ oxynitride with 34% N", "family": "silicate, aluminate and oxynitride glasses", "design": {"Al": 41, "Mg": 0, "Sr": 0, "La": 24, "Y": 0, "Sc": 0, "Ta": 0, "Ti": 0, "nitrogen": 34}, "nominal_atomic_percent": {"Al": 16.86, "Si": 14.39, "La": 9.87, "O": 38.86, "N": 20.02}, "method": "One small cell of this glass, which a learned potential quenched from the melt. r²SCAN in the DFT code relaxed the atoms without spin, in a cell whose volume the potential had set, and HSE06 was run on the result. A gap lies between a cell's highest filled and lowest empty levels at Γ, so tail and defect states count. The formation energy is from the elements' crystals and O₂ and N₂ molecules, with no correction. The quench is many orders of magnitude faster than any real melt's, and the glass has no hydrogen or pores, so a deposited film may be denser or lighter. This composition may crystallise, unmix or lose nitrogen when it is really melted.", "check_against_measurements": "None of these values has been checked against measurements.", "atoms_in_the_cell": {"Al": 14, "La": 8, "N": 16, "O": 31, "Si": 11}, "shows_crystalline_order": false, "formation_energy_ev_per_atom": -2.535, "r2scan_gap_ev": 3.105, "hse06_gap_ev": 4.029, "relaxation": {"converged": true, "steps": 8, "energy_change_ev": -0.154, "largest_force_left_ev_per_angstrom": 0.028}, "structure_from_the_learned_potential": {"cubic_cell_side_angstrom": 10.158, "positions_angstrom": {"Al": [[5.48, 9.081, 6.909], [5.095, 6.049, 9.301], [8.375, 8.713, 0.422], [2.45, 1.023, 0.604], [9.984, 5.552, 4.095], [0.084, 0.06, 2.068], [2.477, 0.872, 7.746], [7.772, 3.066, 3.516], [4.999, 4.222, 4.235], [0.73, 7.172, 1.649], [6.884, 0.818, 8.89], [5.721, 0.138, 1.283], [2.088, 5.732, 9.067], [9.858, 0.937, 9.228]], "La": [[6.902, 9.888, 4.127], [9.922, 1.613, 5.497], [7.334, 4.303, 6.402], [2.56, 4.062, 6.604], [7.249, 5.842, 2.282], [0.603, 3.9, 1.42], [4.823, 3.292, 1.021], [3.243, 9.162, 3.215]], "N": [[6.013, 5.575, 4.946], [8.999, 7.168, 7.786], [9.666, 1.416, 0.799], [2.254, 7.091, 2.744], [6.715, 1.504, 0.428], [9.817, 9.58, 6.481], [10.064, 7.046, 5.228], [1.74, 6.687, 7.46], [8.43, 9.822, 8.891], [4.005, 10.15, 0.48], [4.458, 7.605, 6.568], [1.337, 4.527, 3.862], [10.012, 8.692, 1.17], [8.303, 3.631, 1.734], [10.013, 4.7, 6.704], [3.077, 9.304, 7.97]], "O": [[5.629, 9.68, 8.593], [5.217, 7.986, 4.038], [2.058, 8.689, 5.531], [8.741, 4.718, 9.026], [7.936, 6.998, 0.111], [3.855, 4.643, 2.912], [6.063, 3.395, 3.157], [5.684, 5.325, 0.627], [0.064, 9.693, 3.918], [4.807, 3.145, 5.718], [6.992, 9.064, 1.525], [6.568, 5.928, 8.271], [5.148, 0.426, 5.96], [1.234, 4.101, 8.848], [9.503, 2.323, 8.081], [8.148, 1.318, 2.853], [1.765, 1.825, 6.439], [1.784, 0.512, 2.147], [3.883, 1.97, 7.831], [3.425, 5.909, 4.952], [1.487, 0.901, 9.218], [9.632, 6.148, 2.443], [5.169, 0.452, 2.921], [3.71, 5.084, 8.773], [7.739, 2.258, 5.167], [8.502, 4.568, 4.26], [7.203, 8.905, 6.524], [4.403, 7.599, 9.639], [6.472, 2.032, 7.623], [1.26, 6.063, 0.368], [2.64, 2.738, 0.853]], "Si": [[4.894, 6.797, 5.134], [9.918, 3.908, 8.19], [2.795, 7.988, 6.911], [4.156, 9.141, 9.303], [0.377, 8.682, 5.218], [0.111, 6.424, 6.819], [8.616, 8.856, 7.418], [8.158, 2.011, 1.281], [2.599, 5.607, 3.473], [5.093, 1.867, 6.745], [8.069, 6.232, 8.872]]}}, "structure_relaxed_by_dft": {"cubic_cell_side_angstrom": 10.158, "positions_angstrom": {"Al": [[5.455, 9.086, 6.934], [5.095, 6.085, 9.318], [8.372, 8.72, 0.435], [2.437, 1.055, 0.604], [9.998, 5.508, 4.159], [0.1, 0.044, 2.062], [2.468, 0.895, 7.733], [7.789, 3.03, 3.522], [5.036, 4.174, 4.209], [0.711, 7.141, 1.651], [6.886, 0.832, 8.894], [5.712, 0.153, 1.274], [2.092, 5.744, 9.064], [9.866, 0.959, 9.214]], "La": [[6.876, 9.869, 4.116], [9.94, 1.61, 5.423], [7.335, 4.327, 6.385], [2.528, 4.11, 6.517], [7.298, 5.787, 2.282], [0.599, 3.912, 1.405], [4.818, 3.318, 0.976], [3.213, 9.107, 3.17]], "N": [[6.008, 5.566, 4.914], [8.987, 7.184, 7.78], [9.673, 1.41, 0.798], [2.233, 7.022, 2.738], [6.708, 1.523, 0.434], [9.819, 9.575, 6.469], [10.068, 7.057, 5.215], [1.738, 6.695, 7.447], [8.432, 9.84, 8.89], [3.986, 0.014, 0.486], [4.463, 7.592, 6.583], [1.356, 4.482, 3.978], [9.988, 8.663, 1.217], [8.333, 3.61, 1.755], [9.995, 4.726, 6.682], [3.095, 9.329, 7.946]], "O": [[5.636, 9.678, 8.62], [5.199, 7.984, 4.052], [2.073, 8.678, 5.52], [8.746, 4.741, 9.023], [7.939, 7.008, 0.119], [3.84, 4.582, 2.954], [6.097, 3.365, 3.125], [5.694, 5.35, 0.639], [0.154, 9.693, 3.919], [4.821, 3.137, 5.715], [6.978, 9.087, 1.507], [6.561, 5.96, 8.273], [5.132, 0.423, 5.975], [1.241, 4.104, 8.812], [9.484, 2.361, 8.081], [8.186, 1.297, 2.87], [1.749, 1.851, 6.435], [1.777, 0.544, 2.147], [3.881, 1.976, 7.829], [3.411, 5.938, 4.965], [1.486, 0.905, 9.206], [9.677, 6.056, 2.472], [5.183, 0.449, 2.924], [3.721, 5.102, 8.8], [7.737, 2.242, 5.179], [8.508, 4.524, 4.29], [7.181, 8.906, 6.546], [4.367, 7.62, 9.664], [6.461, 2.047, 7.632], [1.2, 6.068, 0.326], [2.643, 2.761, 0.845]], "Si": [[4.886, 6.788, 5.14], [9.921, 3.939, 8.171], [2.805, 7.992, 6.903], [4.141, 9.164, 9.308], [0.399, 8.683, 5.211], [0.101, 6.447, 6.811], [8.607, 8.875, 7.415], [8.163, 1.992, 1.284], [2.597, 5.566, 3.514], [5.089, 1.865, 6.751], [8.062, 6.251, 8.876]]}}, "run_times": ["a learned potential's quench at 7 K/ps in LAMMPS, 4 melts to a run, 4 runs (399 to 401 atoms): 3,296 to 3,899 s each on 4 vCPUs (AMD EPYC, Intel Xeon).", "a learned potential's quench of 6 small cells in LAMMPS (80 atoms): 234 s on 4 vCPUs (AMD EPYC).", "r²SCAN relaxation, 6 runs (78 to 80 atoms): 48 to 81 s each on 16 vCPUs (AMD EPYC, Intel Xeon).", "r²SCAN single point, 6 runs (78 to 80 atoms): 6 to 11 s each on 16 vCPUs (AMD EPYC, Intel Xeon).", "HSE06 single point, 6 runs (78 to 80 atoms): 14 to 23 s each on 16 vCPUs (AMD EPYC)."]}